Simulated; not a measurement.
{"film": "amorphous In–Zn oxide (In:Zn = 5:1)", "defect": "an oxygen vacancy", "series": "Oxygen vacancies in amorphous In–Zn oxide (In:Zn = 5:1), from site to site", "method": "Plane-wave PAW DFT in our DFT code, at the one k-point (¼, ¼, ¼) and at the film's own fixed lattice. r²SCAN found the structures, with the middle of a smooth cutoff at 330 eV in the searches and then at 540 eV. HSE06, DD-PBE0 and HISS are single points at those structures, at 510 eV. DD-PBE0 has 1/ε∞ = 0.244 of exact exchange, by the film's calculated ε∞, and HISS is a double range-separated hybrid. An even number of electrons was relaxed without spin, and then tested for a lower magnetic state in r²SCAN, but in the hybrids only at saddles with a narrow gap. \"HSE06, relaxed\" is no single point, but has each structure converged again in HSE06. At each charge DFT relaxed starting structures about the site, and for a full shell that stayed there a learned potential proposed more. The lowest form at the site was taken, which needn't be the lowest in the cell. Where hops were searched, it then settled, step by step, into any lower minimum that it reaches with its electrons kept, either over less than 0.2 eV or, if that minimum is no hop away, by a way no higher than its lowest hop. Values are for the settled form unless they say otherwise. A vacancy lies at that O site of the perfect film which is left over when all O are matched to those by the least movement, so it can move while trapped electrons stay on some of the same metals. An ionised one often settles at another site, and its main level then includes that move. Annealing, which wasn't done, would let an ionised one find lower sites and the glass close up further about it, and so raise its levels. A hop moves an O or H by over 1.5 Å to another site, or changes what an H is bonded to. It keeps any trapped electrons at every minimum and saddle on its way, and in r²SCAN has a barrier back of at least 0.15 eV. Its barrier is r²SCAN's highest saddle over the start, with no zero-point energy or correction for images. Where it has several, those within 0.1 eV of that one were tested too, and some lower ones, as where its prefactor is large. Its rate adds the waiting time over any of them that lengthens the wait by a quarter or more in some method. An untested one may still be the slowest. A rate is along that one way, and counts no time in any minimum but the start. A hop's end may fall further. A single hop may be undone, so these aren't the activation energies of diffusion. Climbing-image nudged elastic bands (NEBs) ran towards the likeliest neighbouring minima. A saddle was sought at each hump, and any that converged was relaxed down both sides, until saddles, or NEBs with no hump, joined the two ends, or a few rounds had run. The lowest hops found are given, with each sort of end in turn. Rates are from harmonic transition-state theory with quantum modes and no thermal expansion, times Skodje and Truhlar's tunnelling factor for a parabolic barrier. A prefactor is one saddle's rate divided by exp(−barrier/kT), so it includes the zero-point energy, which the barrier leaves out. Every method's rate has r²SCAN's prefactor, in which any other mode within 15 cm⁻¹ of zero counts as 15. The modes are the whole cell's, at the lower cutoff. Structures and charges are r²SCAN's. In, Ga and Zn count as bonded to O within 2.65, 2.35 and 2.5 Å, and to H within 2.45, 2.2 and 2.25. A bond to O is broken or made if it passes that by 0.15 Å on both sides. Coordinates are in Å from the O, the vacant site, the H or the middle of two H.", "film's_making": "The film is modelled by 7 cubic, periodic and stoichiometric cells of 174 atoms, with no surface and no hydrogen of their own. A learned potential cooled each from a melt, at 30 K/ps from 1,900 to 700 K, at no pressure. Most compositions were cooled more slowly, but those like this one then tend to crystallise. 1 more of this film's cells was dropped for beginning to crystallise. r²SCAN relaxed the cells to zero pressure, though a cube keeps a shear stress of about 1 GPa, and aged them: it put a vacancy (neutral, and +2) or a proton at each O, or a hydride beside each metal atom, relaxed, undid that and relaxed again, and kept any form that was over 0.04 eV lower with no O–O or metal–metal bond. A wider search can still find lower ones. A sputtered or ALD film isn't made so, and its structure may differ.", "known_errors": "At 34 sites r²SCAN's search was repeated with twice the effort and another seed. Of their 50 lowest barriers, 37 stayed within 0.05 eV. The rest moved by a median of 24%, and three several-fold, mostly as the defect began in another form. At the full cutoff and with opposite finite differences, 12 hops' r²SCAN prefactors moved by 0.08 of a decade (root mean square; 20%), but the harmonic approximation itself wasn't tested. Converged again in cells eight times as large, in r²SCAN at the lower cutoff, 61 barriers moved by 0.10 eV (root mean square; 12% of their mean), and most where the defect rearranges the film widely. Nine more had saddles whose filled level lay over r²SCAN's conduction edge or within 0.3 eV of it, and at least four of those ionised. Even with their electrons kept at the defect, the nine fell by 25% on average (17% in HSE06 at those structures), and two by over 75%. At the same structures, 31 r²SCAN barriers differed in VASP by 0.05 eV (root mean square; 6%). Against the RPA at the same structures, 36 barriers of defects with H were on average 12% lower in r²SCAN, and 7 to 8% in HSE06 and DD-PBE0, while HISS's scattered by 12%. For 24 of bare vacancies, the root mean square difference was 5% in HSE06 and DD-PBE0, 10% in r²SCAN and 14% in HISS. ", "lab_check": "We found no measured barrier or rate that is known to be this defect's, so these values are unchecked. Models of films' anneals and transistors' drift that were built on like calculations have missed their tests against measurements.", "cell": {"atoms": "In60 Zn12 O102", "side_Å": 13.25, "film's_density_g/cm³": 6.63}, "site": "cell 4, site 123 (In4), an O that was chosen at random, apart from its cell's others", "charges": [{"charge": "+2", "start": {"vacant_O_site_in_the_perfect_film,_which_isn't_the_chosen_one": {"its_metals_(and_how_many_O_each_has)": "Zn at 1.93 Å (4 O), In at 2.12 Å (5 O), In at 2.13 Å (6 O), In at 2.30 Å (6 O)", "Bader_charge_e": -1.29, "electron's_potential_energy_over_the_mean_at_O_eV": 0.11}}, "search": "24 relaxations at neighbouring places, 57 NEBs and 65 saddles", "hops": [{"hop": "the vacancy moves", "saddles_on_the_way": 1, "at_the_highest": "a rearrangement on the way", "film's_change": {"furthest_move": "O by 1.91 Å", "move_over_0.5_Å": "10 O and 4 In", "bonds_broken": "10 In–O and 1 Zn–O", "bonds_made": "11 In–O and 1 Zn–O"}, "saddle": {"its_unstable_mode_moves_most": "O", "moving_O's_metals": "In at 2.10 Å (5 O), In at 2.15 Å (5 O), In at 2.57 Å (7 O)", "atoms_within_3.5_Å_of_the_moving_O_xyz": "O 0.00 0.00 0.00; In -1.75 -0.85 0.79; In 2.00 0.69 -0.37; O -1.42 1.24 1.65; In -1.05 2.34 -0.21; In 0.37 0.46 2.63; O 0.93 2.09 -1.51; O 1.96 1.43 1.73; O 2.86 -1.12 0.07; O -1.11 -2.89 0.30; O -2.76 -1.28 -1.07; O 0.48 -1.68 2.74; In -2.08 -0.12 -2.71; O -2.39 1.71 -1.79", "imaginary_wavenumber_cm⁻¹": 109}, "end": {"metals_about_the_emptied_site": "In4"}, "end_over_the_start_eV": {"r²SCAN": 0.27, "HSE06": 0.41, "DD-PBE0": 0.41, "HISS": 0.59}, "barrier_eV": {"r²SCAN": 0.53, "HSE06": 0.58, "DD-PBE0": 0.58, "HISS": 0.63, "HSE06, relaxed": 0.62}, "barrier's_range_across_methods": {"eV": 0.1, "percent_of_their_mean": 16}, "repeats": [{"method": "r²SCAN in VASP 6.6.1, with its usual PAW potentials (In_d, Ga_d, Zn, O and H), at 600 eV and at the same k-point and structures. Where a filled level lies within 0.5 eV of the conduction edge, the lower of a singlet and a triplet is taken. A charged cell's PBEsol start warns of BRMIX, as it begins from neutral atoms.", "barrier_eV": 0.52}], "zero-point_change_eV": -0.03, "rates": {"100 °C": {"prefactor_THz": 10.0, "log10_of_the_rate_per_second": {"r²SCAN": 5.8, "HSE06": 5.1, "DD-PBE0": 5.2, "HISS": 4.5, "HSE06, relaxed": 4.7}, "range_in_decades": 1.3}, "250 °C": {"prefactor_THz": 9.5, "log10_of_the_rate_per_second": {"r²SCAN": 7.9, "HSE06": 7.4, "DD-PBE0": 7.4, "HISS": 6.9, "HSE06, relaxed": 7.0}, "range_in_decades": 0.9}, "400 °C": {"prefactor_THz": 9.3, "log10_of_the_rate_per_second": {"r²SCAN": 9.0, "HSE06": 8.6, "DD-PBE0": 8.6, "HISS": 8.3, "HSE06, relaxed": 8.4}, "range_in_decades": 0.7}}, "notes": ["At the end, relaxing in HSE06 led to another structure, with a move of 0.5 Å, so that has no value.", "In HISS there is little or no barrier back, so the end wouldn't last."]}, {"hop": "the vacancy moves", "saddles_on_the_way": 1, "film's_change": {"furthest_move": "O by 2.56 Å", "move_over_0.5_Å": "12 O and 1 In", "bonds_broken": "9 In–O and 2 Zn–O", "bonds_made": "11 In–O and 1 Zn–O"}, "saddle": {"its_unstable_mode_moves_most": "O", "moving_O's_metals": "In at 2.05 Å (5 O), In at 2.07 Å (5 O)", "atoms_within_3.5_Å_of_the_moving_O_xyz": "O 0.00 0.00 0.00; In -1.94 0.48 0.43; In 0.55 -1.76 0.95; In 0.55 1.57 2.22; O 0.57 -0.48 2.69; O 2.82 0.35 -0.33; O -1.20 2.42 1.01; O -2.29 -1.18 1.67; O 1.82 -2.40 -0.65; O -2.74 -0.13 -1.49; In 2.27 2.26 -0.78; Zn 2.73 -0.82 -1.87", "imaginary_wavenumber_cm⁻¹": 106}, "end": {"metals_about_the_emptied_site": "In4"}, "end_over_the_start_eV": {"r²SCAN": 0.37, "HSE06": 0.44, "DD-PBE0": 0.43, "HISS": 0.47, "HSE06, relaxed": 0.47}, "barrier_eV": {"r²SCAN": 1.65, "HSE06": 1.8, "DD-PBE0": 1.79, "HISS": 2.01, "HSE06, relaxed": 1.8}, "barrier's_range_across_methods": {"eV": 0.37, "percent_of_their_mean": 20}, "zero-point_change_eV": -0.05, "rates": {"100 °C": {"prefactor_THz": 80.0, "log10_of_the_rate_per_second": {"r²SCAN": -8.3, "HSE06": -10.4, "DD-PBE0": -10.3, "HISS": -13.3, "HSE06, relaxed": -10.4}, "range_in_decades": 4.9}, "250 °C": {"prefactor_THz": 68.0, "log10_of_the_rate_per_second": {"r²SCAN": -2.0, "HSE06": -3.5, "DD-PBE0": -3.4, "HISS": -5.5, "HSE06, relaxed": -3.5}, "range_in_decades": 3.5}, "400 °C": {"prefactor_THz": 64.0, "log10_of_the_rate_per_second": {"r²SCAN": 1.5, "HSE06": 0.3, "DD-PBE0": 0.4, "HISS": -1.3, "HSE06, relaxed": 0.3}, "range_in_decades": 2.7}}}]}, {"charge": "0", "start": {"vacant_O_site_in_the_perfect_film": {"its_metals_(and_how_many_O_each_has)": "In at 2.08 Å (5 O), In at 2.13 Å (5 O), In at 2.17 Å (6 O), In at 2.27 Å (5 O)", "Bader_charge_e": -1.29, "electron's_potential_energy_over_the_mean_at_O_eV": -0.26}, "trapped_electrons": {"of_the_highest_filled_level": "In with 4 O has 15% (and gains 0.50 e), In with 4 O has 13% (and gains 0.45 e)", "closest_of_those_metals": "In–In at 2.90 Å, against 3.42 in the perfect film"}}, "search": "10 relaxations at neighbouring places, 10 NEBs and 12 saddles", "ionising": "It can give electrons to the conduction band. In r²SCAN the lowest such way found has its top 0.11 eV over the start. That is only an upper bound, and has no rate, since the band lies well over its true edge at this k-point.", "hops": "None with a converged saddle and its electrons trapped all the way was found within about 3.5 eV, which doesn't show that there is none."}], "note_on_the_runs": "A run of rough relaxations has up to four, with the time of all and the steps of the longest.", "run_times": ["rough r²SCAN relaxations of a search, in our DFT code, 13 runs (173 atoms): 166 to 490 s each on 8 vCPUs (AMD EPYC, Intel Xeon).", "rough r²SCAN bands, with their saddles and descents, in our DFT code, 67 runs (173 atoms): 114 to 1,557 s each on 8 vCPUs (AMD EPYC, Intel Xeon).", "r²SCAN saddle search and single point, in our DFT code, 3 runs (173 atoms): 219 to 1,181 s each on 8 vCPUs (AMD EPYC, Intel Xeon).", "single points in HSE06, DD-PBE0, HISS, with the search for lower states, in our DFT code, 3 runs (173 atoms): 52 to 54 s each on one H100.", "HSE06 saddle search and single point, in our DFT code, 2 runs (173 atoms): 33 to 40 s each on one H100.", "r²SCAN relaxation and single point, in our DFT code, 2 runs (173 atoms): 265 to 271 s each on 8 vCPUs (AMD EPYC, Intel Xeon).", "HSE06 relaxation and single point, in our DFT code (173 atoms): 29 s on one H100.", "the whole cell's rough r²SCAN force constants, by finite differences, in our DFT code, 3 runs (173 atoms): 196 to 229 s each on one H100.", "single points in HSE06, DD-PBE0, HISS, with the search for lower states, in our DFT code (173 atoms): 2,389 s on 16 vCPUs (Intel Xeon).", "HSE06 relaxation and single point, in our DFT code (173 atoms): 1,438 s on 16 vCPUs (Intel Xeon)."]}